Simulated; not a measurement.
{"material": "Fd-3m PrMg₂(100) on C2/m GaTe(20-1)", "family": "metals on semiconductors and insulators", "design": {"substrate": "GaTe", "film": "PrMg2", "fit": 1}, "method": "One abrupt interface between two stoichiometric slabs in vacuum, at 0 K, with the film strained to the substrate. Indices are on the axes of each space group's standard setting. Each crystal was relaxed beforehand in r²SCAN+rVV10 in VASP. The learned potential PET-MAD ranked its faces and endings, and with D3 chose the arrangement, and but for magnetic metals and some other magnets set the film's thinning and inner displacements and each slab's far face, which DFT holds as they are. r²SCAN+rVV10 in our DFT code (PAW, 480 eV, dipole correction) relaxed up to 6 Å on each side of the interface, and the same atoms of each slab alone, for up to three pairs of endings. The values are those of the pair with the highest work of separation less the cost of its two cuts, which is the potential's less what the bare slabs gain in DFT. Band edges are those of the unstrained bulk crystals in HSE06, plus any spin–orbit shift from r²SCAN in VASP, lined up by the atoms' potentials in each slab's middle, and followed to the interface along any field there.", "check_against_measurements": {"summary": "The barriers were compared with published measurements on 249 pairs, whatever face was measured and with a pair's two barriers related by its measured gap, and were 0.45 eV off for electrons and 0.53 for holes (root mean square), with the largest misses on wide gaps. Their differences between two substrates under one metal beat predicting none, though for electrons only narrowly without the gaps of over 5 eV, but those between two metals on one substrate didn't: they were 0.44 eV off against 0.38, though 70% of those measured at 0.2 eV or more had the right sign. The works were compared with those of 62 pairs, mostly from liquid drops on ceramics or glass and then raised by 28% (the median by which the solid metals' calculated surface energies exceed their liquids' measured surface tensions), and were 0.76 J/m² too high on average, most of all on nitrides, SiC and diamond, and their differences were worse than predicting none (1.04 against 0.54 J/m²). The dipole is unchecked. Where two metals' barriers were calculated to differ by 0.65 eV or more, the measured difference was typically a third of that, so a ranking of metals is the calculation's, and may not hold in real contacts. The 25 electron barriers that were calculated at 0.6 eV or less, with 1.5 eV or more for holes, were 0.5 eV too low on average. About a fifth of the library was added after this comparison: most of its magnets, ordered alloys and semimetals, every crystal of over 24 atoms, and those with Pr, Nd or a noble gas. Eleven electron barriers with those metals, seven of them Cr's, were then 0.77 eV off, or 0.43 without Cr on BN, which was 2.2 eV too low. Three more were stopped unfinished.", "properties": {"electron barrier": {"bar": "missed, with an error in a change of substrate of 0.63 eV, against a bar of 0.40 and 1.31 for predicting no change", "least_change_taken_as_resolved": "0.65 eV"}, "hole barrier": {"bar": "missed, with an error in a change of substrate of 0.80 eV, against a bar of 0.40 and 1.71 for predicting no change", "least_change_taken_as_resolved": "0.8 eV"}}, "failed": {"a barrier's change between two metals on one substrate": "an error of 0.44 eV, against a bar of 0.40 and 0.38 for predicting no change", "work of separation": "an error in a change of 1.04 J/m², against a bar of 0.45 and 0.54 for predicting no change"}}, "known_limit": "Against measurements of liquid metals on crystals with a gap, this method's works of separation did worse than predicting no change. They are those of ideal, clean faces, and can be many times the measured ones, above all on diamond, SiC and nitrides. Our DFT code often warns that a k-mesh, which is shifted off Γ, lacks the crystal's symmetry. For 107 bulk crystals with that warning, the HSE06 gaps were within 0.1 eV of VASP's. Its effect on the slabs is untested.", "warnings": ["The 4f electrons of Pr are held in the core, as for a trivalent atom, by pslibrary's PAW files with an added f projector that was set by agreement with VASP.", "Nothing tests how far the two crystals would react in time, or whether this interface could be grown. Other faces, endings or oxygen contents can give very different values."], "caution": "Some of these results are doubtful; see the notes after them.", "substrate": {"formula": "GaTe", "space_group": "C2/m", "lattice_lengths_A": [17.613, 4.071, 10.493], "face": "(20-1)", "cells_in_the_ending": 1, "outer_planes_before_relaxing": "Te, Te₂ at 0.8 Å, Ga₂ at 1.5 Å, Ga at 2.4 Å", "on_the_relaxed_bare_face": "each element's outermost atom lies at a depth of 0.0 Å for Te and 1.3 Å for Ga", "hse06_gap_eV": 1.65, "r2scan_rvv10_gap_without_spin_orbit_coupling_eV": 1.33, "spin_orbit_coupling_included": true, "bare_ionisation_energy_eV": 5.04, "bare_electron_affinity_eV": 3.39}, "film": {"formula": "PrMg2", "space_group": "Fd-3m", "lattice_lengths_A": [8.689, 8.689, 8.689], "face": "(100)", "cells_in_the_ending": 1, "outer_planes_before_relaxing": "Pr, Mg₂ at 1.1 Å, Pr at 2.2 Å", "on_the_relaxed_bare_face": "each element's outermost atom lies at a depth of 0.0 Å for Pr and 0.8 Å for Mg", "note": "The lattice lengths are the unstrained crystal's, and the bare levels the strained film's.", "bare_work_function_eV": 2.98}, "fit": "4 cells of PrMg₂(100) on 3 of GaTe(20-1), with [01-1] along [010], in 144.6 Å² and 180 atoms; the film is strained by −0.6% and −3.6% in the plane and +1.4% along its normal", "values": {"electron_barrier_eV": 1.09, "hole_barrier_eV": 0.56, "work_of_separation_J_per_m2": 1.16, "shortest_distance_across_A": 2.69, "interface_dipole_eV": -1.5}, "standard_errors": {"work_of_separation_J_per_m2": 0.02, "electron_barrier_eV": 0.15, "hole_barrier_eV": 0.15, "interface_dipole_eV": 0.01, "shortest_distance_across_A": 0.02}, "definitions": {"electron_barrier_eV": "The substrate's conduction edge less the Fermi level.", "hole_barrier_eV": "The Fermi level less the substrate's valence edge.", "work_of_separation_J_per_m2": "The energy to part the interface into two relaxed slabs, with the film still strained.", "shortest_distance_across_A": "The shortest distance between an atom of the substrate and one of the film.", "interface_dipole_eV": "How far joining raises the film's levels against the substrate's, from where a common vacuum level puts them.", "standard_errors": "Rough allowances for tied endings, a field in a slab, charge in r²SCAN's bands or a semimetal's gap on the k-mesh. They aren't statistical, and leave out the method's own error."}, "search": ["the learned potential PET-MAD, with D3's dispersion, relaxed 32 placings of 3 pairs of endings, and has a work of separation of 1.13 J/m² for this one", "GaTe ends, before relaxing and in one cell of its face, in Te, Te₂ at 0.8 Å, Ga₂ at 1.5 Å, Ga at 2.4 Å", "PrMg₂ ends, before relaxing and in one cell of its face, in Pr, Mg₂ at 1.1 Å, Pr at 2.2 Å", "the potential has no spin, and was given La in place of Pr"], "other_endings": ["in the same DFT with PrMg₂ ending in Mg, Pr at 1.1 Å, Mg₂ at 2.2 Å (the cut goes through a plane of Mg₂, and leaves it partly filled, with Mg), which ranks 0.09 J/m² behind: electron barrier 1.40 eV, hole barrier 0.25 eV, dipole −1.51 eV and work of separation 1.21 J/m², with a bare work function of 3.28 eV for PrMg₂ and Mg–Ga nearest across (its joined cell's furthest atom, of Mg, moved 3.03 Å; less sure, for a rearranged joined cell, a rearranged bare slab and the start of a reaction or of mixing)", "in the same DFT with PrMg₂ ending in Mg₂, Pr at 1.1 Å, Mg₂ at 2.2 Å, which ranks 0.39 J/m² behind: electron barrier 0.81 eV, hole barrier 0.84 eV, dipole −0.62 eV and work of separation 0.84 J/m², with a bare work function of 3.58 eV for PrMg₂ and Mg–Te nearest across (its joined cell's furthest atom, of Te, moved 2.01 Å; less sure, for a rearranged joined cell and the start of a reaction or of mixing)", "another pair of endings ties with the first, in this ranking or in the potential's alone, so its values could have come first"], "bonding": "shortest distance across 2.69 Å (Mg–Te, the film's atom first); contacts within 1.17 times their covalent radii and 0.7 Å of both atoms' shortest: Mg–Te 6.9 per nm² at 2.69–2.97 Å, Pr–Te 11.8 per nm² at 3.02–3.32 Å, Pr–Ga 4.8 per nm² at 3.09–3.74 Å", "structure": {"cell_A": [[-12.214, 0.0, 0.0], [-6.107, -11.842, 0.0], [0.0, 0.0, 48.0]], "symbols": "Te Te Te Ga Ga Ga Ga Ga Ga Te Te Te Te Te Te Ga Ga Ga Ga Ga Ga Te Te Te Te Te Te Ga Ga Ga Ga Ga Ga Te Te Te Te Te Te Ga Ga Ga Ga Ga Ga Te Te Te Te Te Te Ga Ga Ga Ga Ga Ga Te Te Te Te Te Te Ga Ga Ga Ga Ga Ga Te Te Te Te Te Te Ga Ga Ga Ga Ga Ga Te Te Te Te Te Te Ga Ga Ga Ga Ga Ga Te Te Te Te Te Te Ga Ga Ga Ga Ga Ga Te Te Te Mg Mg Pr Mg Mg Pr Mg Mg Pr Mg Mg Pr Mg Mg Pr Mg Mg Pr Mg Mg Pr Mg Mg Pr Mg Mg Pr Mg Mg Pr Mg Mg Pr Mg Mg Pr Mg Mg Pr Mg Mg Pr Mg Mg Pr Mg Mg Pr Mg Mg Pr Mg Mg Pr Mg Mg Pr Mg Mg Pr Mg Mg Pr Mg Mg Pr Mg Mg Pr Mg Mg Pr", "substrate_atoms": 108, "positions_from_the_learned_potential_A": [[-10.18, -2.72, 6.76], [-10.18, -10.89, 7.48], [-12.22, -6.37, 7.58], [-12.22, -1.63, 8.11], [-10.18, -4.82, 8.37], [-12.22, -10.27, 9.11], [-12.21, -7.94, 9.78], [-12.21, -1.55, 10.52], [-10.18, -4.72, 10.79], [-10.18, -0.01, 11.29], [-10.18, -7.31, 11.41], [-12.21, -3.64, 12.14], [-10.18, -10.0, 14.29], [-12.21, -6.33, 15.03], [-10.18, -1.79, 15.14], [-12.21, -8.92, 15.64], [-12.21, -0.24, 15.92], [-10.18, -5.72, 16.66], [-10.18, -3.38, 17.32], [-12.21, -8.85, 18.06], [-12.21, -0.17, 18.34], [-10.18, -7.3, 18.83], [-12.21, -2.76, 18.95], [-12.21, -10.94, 19.68], [-12.21, -5.45, 21.84], [-10.18, -1.78, 22.57], [-10.18, -8.94, 23.04], [-10.19, -4.39, 23.28], [-12.27, -7.31, 23.77], [-12.12, -1.36, 24.25], [-10.06, -10.85, 24.92], [-10.52, -4.79, 25.74], [-12.8, -5.96, 25.81], [-11.47, -3.31, 28.46], [-11.92, -9.97, 26.56], [-8.59, -7.75, 28.1], [-6.11, -2.72, 6.76], [-6.11, -10.89, 7.48], [-8.14, -6.37, 7.58], [-8.15, -1.63, 8.11], [-6.11, -4.82, 8.37], [-8.15, -10.27, 9.11], [-8.14, -7.94, 9.78], [-8.14, -1.55, 10.52], [-6.11, -4.72, 10.79], [-6.11, -0.01, 11.29], [-6.11, -7.31, 11.41], [-8.14, -3.64, 12.14], [-6.11, -10.0, 14.29], [-8.14, -6.33, 15.03], [-6.11, -1.79, 15.14], [-8.14, -8.92, 15.64], [-8.14, -0.24, 15.92], [-6.11, -5.72, 16.66], [-6.11, -3.38, 17.32], [-8.14, -8.85, 18.06], [-8.14, -0.17, 18.34], [-6.11, -7.3, 18.83], [-8.14, -2.76, 18.95], [-8.14, -10.94, 19.68], [-8.14, -5.45, 21.84], [-6.11, -1.78, 22.57], [-6.09, -8.87, 23.16], [-6.12, -4.43, 23.2], [-8.21, -7.33, 23.74], [-8.13, -0.87, 24.0], [-5.88, -10.87, 24.96], [-6.59, -4.5, 25.64], [-8.48, -6.2, 25.87], [-7.94, -1.52, 27.88], [-7.97, -11.26, 26.56], [-5.28, -5.6, 28.61], [-2.04, -2.72, 6.76], [-14.25, -10.89, 7.48], [-4.07, -6.37, 7.58], [-4.07, -1.63, 8.11], [-14.26, -4.82, 8.37], [-16.29, -10.27, 9.11], [-16.29, -7.94, 9.78], [-4.07, -1.55, 10.52], [-14.25, -4.72, 10.79], [-2.04, -0.01, 11.29], [-14.25, -7.31, 11.41], [-4.07, -3.64, 12.14], [-14.25, -10.0, 14.29], [-4.07, -6.33, 15.03], [-2.04, -1.79, 15.14], [-16.28, -8.92, 15.64], [-4.07, -0.24, 15.92], [-14.25, -5.72, 16.66], [-2.04, -3.38, 17.32], [-16.28, -8.85, 18.06], [-4.07, -0.17, 18.34], [-14.25, -7.3, 18.83], [-4.07, -2.76, 18.95], [-16.28, -10.94, 19.68], [-4.07, -5.45, 21.84], [-2.04, -1.78, 22.57], [-14.33, -8.87, 23.01], [-14.22, -4.39, 23.26], [-4.1, -7.21, 23.93], [-4.07, -1.26, 24.13], [-14.18, -10.51, 25.14], [-12.86, -3.28, 25.78], [-3.14, -5.53, 25.52], [-4.28, -3.08, 26.1], [-16.26, -9.84, 26.67], [-13.78, -7.31, 28.2], [-2.14, -3.02, 41.24], [-14.36, -5.98, 41.24], [-11.3, -4.5, 40.24], [-3.69, -1.54, 39.13], [-12.82, -1.54, 39.13], [-14.36, -4.5, 38.07], [-11.3, -5.98, 36.94], [-11.3, -3.03, 36.94], [-2.14, -1.54, 35.87], [-12.83, -4.51, 34.73], [-3.67, -4.5, 34.73], [-11.25, -1.51, 33.43], [-2.1, -3.04, 32.54], [-14.37, -6.0, 32.56], [-11.33, -4.37, 31.55], [-3.64, -1.75, 30.46], [-12.91, -1.4, 30.2], [-2.31, -4.28, 28.33], [-8.25, -3.02, 41.24], [-8.25, -5.98, 41.24], [-5.19, -4.5, 40.24], [-9.79, -1.54, 39.13], [-6.71, -1.54, 39.13], [-8.25, -4.5, 38.07], [-5.19, -5.98, 36.94], [-5.2, -3.03, 36.94], [-8.25, -1.54, 35.87], [-6.72, -4.51, 34.73], [-9.77, -4.5, 34.73], [-5.23, -1.48, 33.52], [-8.24, -3.02, 32.37], [-8.22, -5.97, 32.52], [-5.19, -4.57, 31.59], [-9.81, -1.47, 30.16], [-6.53, -1.5, 30.26], [-8.35, -4.56, 28.49], [-8.25, -8.94, 41.24], [-2.14, -0.06, 41.24], [-17.41, -10.43, 40.24], [-9.79, -7.46, 39.13], [-6.71, -7.46, 39.13], [-8.25, -10.42, 38.07], [-11.3, -0.06, 36.94], [-5.2, -8.95, 36.94], [-8.25, -7.46, 35.87], [-6.72, -10.43, 34.73], [-9.77, -10.42, 34.73], [-5.2, -7.5, 33.5], [-8.25, -8.97, 32.51], [-2.15, -0.07, 32.49], [-17.43, -10.44, 31.57], [-9.84, -7.39, 30.58], [-6.69, -7.56, 30.26], [-9.55, -10.58, 29.1], [-14.36, -8.94, 41.24], [-8.25, -0.06, 41.24], [-11.3, -10.43, 40.24], [-15.9, -7.46, 39.13], [-12.82, -7.46, 39.13], [-14.36, -10.42, 38.07], [-5.19, -0.06, 36.94], [-11.3, -8.95, 36.94], [-14.35, -7.46, 35.87], [-12.83, -10.43, 34.73], [-15.88, -10.42, 34.73], [-11.29, -7.47, 33.64], [-14.39, -8.98, 32.52], [-8.25, -0.07, 32.42], [-11.28, -10.54, 31.77], [-15.88, -7.51, 30.27], [-12.65, -7.56, 30.66], [-14.06, -10.42, 28.88]], "relaxed_positions_A": [[-10.18, -2.72, 6.76], [-10.18, -10.89, 7.48], [-12.22, -6.37, 7.58], [-12.22, -1.63, 8.11], [-10.18, -4.82, 8.37], [-12.22, -10.27, 9.11], [-12.21, -7.94, 9.78], [-12.21, -1.55, 10.52], [-10.18, -4.72, 10.79], [-10.18, -0.01, 11.29], [-10.18, -7.31, 11.41], [-12.21, -3.64, 12.14], [-10.18, -10.0, 14.29], [-12.21, -6.33, 15.03], [-10.18, -1.79, 15.14], [-12.21, -8.92, 15.64], [-12.21, -0.24, 15.92], [-10.18, -5.72, 16.66], [-10.18, -3.38, 17.32], [-12.21, -8.85, 18.06], [-12.21, -0.17, 18.34], [-10.18, -7.3, 18.83], [-12.21, -2.76, 18.95], [-12.21, -10.94, 19.68], [-12.21, -5.45, 21.84], [-10.18, -1.78, 22.57], [-10.15, -8.87, 23.12], [-10.15, -4.39, 23.23], [-12.19, -7.24, 23.9], [-12.16, -1.39, 24.34], [-10.04, -10.83, 24.94], [-10.57, -4.73, 25.65], [-12.81, -5.85, 25.97], [-11.41, -3.28, 28.58], [-11.89, -9.95, 26.6], [-8.48, -7.7, 28.06], [-6.11, -2.72, 6.76], [-6.11, -10.89, 7.48], [-8.14, -6.37, 7.58], [-8.15, -1.63, 8.11], [-6.11, -4.82, 8.37], [-8.15, -10.27, 9.11], [-8.14, -7.94, 9.78], [-8.14, -1.55, 10.52], [-6.11, -4.72, 10.79], [-6.11, -0.01, 11.29], [-6.11, -7.31, 11.41], [-8.14, -3.64, 12.14], [-6.11, -10.0, 14.29], [-8.14, -6.33, 15.03], [-6.11, -1.79, 15.14], [-8.14, -8.92, 15.64], [-8.14, -0.24, 15.92], [-6.11, -5.72, 16.66], [-6.11, -3.38, 17.32], [-8.14, -8.85, 18.06], [-8.14, -0.17, 18.34], [-6.11, -7.3, 18.83], [-8.14, -2.76, 18.95], [-8.14, -10.94, 19.68], [-8.14, -5.45, 21.84], [-6.11, -1.78, 22.57], [-6.02, -8.8, 23.3], [-6.12, -4.43, 23.19], [-8.14, -7.28, 23.83], [-8.14, -0.81, 23.97], [-5.82, -10.87, 25.04], [-6.38, -4.59, 25.67], [-8.49, -6.0, 25.9], [-7.89, -1.5, 27.83], [-7.98, -11.32, 26.56], [-5.22, -5.53, 28.6], [-2.04, -2.72, 6.76], [-14.25, -10.89, 7.48], [-4.07, -6.37, 7.58], [-4.07, -1.63, 8.11], [-14.26, -4.82, 8.37], [-16.29, -10.27, 9.11], [-16.29, -7.94, 9.78], [-4.07, -1.55, 10.52], [-14.25, -4.72, 10.79], [-2.04, -0.01, 11.29], [-14.25, -7.31, 11.41], [-4.07, -3.64, 12.14], [-14.25, -10.0, 14.29], [-4.07, -6.33, 15.03], [-2.04, -1.79, 15.14], [-16.28, -8.92, 15.64], [-4.07, -0.24, 15.92], [-14.25, -5.72, 16.66], [-2.04, -3.38, 17.32], [-16.28, -8.85, 18.06], [-4.07, -0.17, 18.34], [-14.25, -7.3, 18.83], [-4.07, -2.76, 18.95], [-16.28, -10.94, 19.68], [-4.07, -5.45, 21.84], [-2.04, -1.78, 22.57], [-14.27, -8.78, 23.2], [-14.26, -4.35, 23.15], [-4.05, -7.09, 24.05], [-4.07, -1.23, 24.12], [-14.22, -10.5, 25.25], [-12.73, -3.17, 26.08], [-2.89, -5.21, 25.32], [-4.19, -3.01, 26.16], [-16.28, -9.88, 26.81], [-13.74, -7.24, 28.17], [-2.14, -2.95, 41.24], [-14.35, -5.91, 41.25], [-11.3, -4.43, 40.24], [-3.68, -1.47, 39.13], [-12.82, -1.47, 39.13], [-14.36, -4.43, 38.07], [-11.3, -5.91, 36.94], [-11.3, -2.96, 36.94], [-2.14, -1.47, 35.87], [-12.83, -4.44, 34.73], [-3.67, -4.43, 34.73], [-11.29, -1.43, 33.51], [-2.09, -2.97, 32.53], [-14.36, -5.91, 32.55], [-11.29, -4.36, 31.54], [-3.65, -1.62, 30.47], [-12.9, -1.28, 30.18], [-2.29, -4.2, 28.46], [-8.25, -2.95, 41.24], [-8.25, -5.91, 41.25], [-5.19, -4.43, 40.24], [-9.79, -1.47, 39.13], [-6.71, -1.47, 39.13], [-8.25, -4.43, 38.07], [-5.19, -5.91, 36.94], [-5.19, -2.96, 36.94], [-8.25, -1.47, 35.87], [-6.72, -4.44, 34.73], [-9.77, -4.43, 34.73], [-5.22, -1.47, 33.54], [-8.23, -2.96, 32.42], [-8.21, -5.89, 32.51], [-5.18, -4.47, 31.55], [-9.75, -1.41, 30.14], [-6.53, -1.45, 30.29], [-8.34, -4.49, 28.6], [-8.25, -8.87, 41.24], [-2.14, 0.01, 41.25], [-17.4, -10.36, 40.24], [-9.79, -7.39, 39.13], [-6.71, -7.39, 39.13], [-8.25, -10.35, 38.07], [-11.3, 0.01, 36.94], [-5.19, -8.88, 36.94], [-8.25, -7.39, 35.87], [-6.72, -10.36, 34.73], [-9.77, -10.35, 34.73], [-5.2, -7.42, 33.5], [-8.24, -8.89, 32.5], [-2.14, 0.03, 32.47], [-17.33, -10.37, 31.51], [-9.82, -7.3, 30.47], [-6.66, -7.45, 30.26], [-9.61, -10.49, 28.96], [-14.35, -8.87, 41.24], [-8.25, 0.01, 41.25], [-11.3, -10.36, 40.24], [-15.9, -7.39, 39.13], [-12.82, -7.39, 39.13], [-14.36, -10.35, 38.07], [-5.19, 0.01, 36.94], [-11.3, -8.88, 36.94], [-14.35, -7.39, 35.87], [-12.83, -10.36, 34.73], [-15.88, -10.35, 34.73], [-11.27, -7.39, 33.58], [-14.38, -8.9, 32.51], [-8.26, 0.0, 32.45], [-11.36, -10.4, 31.77], [-15.84, -7.4, 30.23], [-12.65, -7.44, 30.62], [-13.99, -10.37, 28.97]], "largest_force_eV_per_A": 0.049}, "notes_on_the_results": {"warnings": ["The joined cell has rearranged, moving an atom of Ga in GaTe by 2.6 Å and an atom of Pr in PrMg₂ by 1.4 Å, and another search could end elsewhere.", "The crystals have begun to react or mix, and the values include that. These atoms have lost at least half of their shortest bonds to their own crystal, and are bonded to the other: 4 Te of GaTe (from Ga to Mg)."]}, "run_times": ["structure search with the learned potential PET-MAD and D3 (180 atoms): 367 s on 16 vCPUs (Intel Xeon).", "r²SCAN+rVV10 potentials and edges of a bulk crystal in our DFT code (12 atoms): 12 s on 16 vCPUs (Intel Xeon).", "HSE06 band edges of a bulk crystal in our DFT code (12 atoms): 23 s on 16 vCPUs (Intel Xeon).", "r²SCAN+rVV10 relaxation of a slab in our DFT code, 7 runs (72 to 180 atoms): 101 to 2,035 s each on 16 vCPUs (AMD EPYC).", "r²SCAN+rVV10 single point of a slab in our DFT code, 3 runs (180 atoms): 462 to 978 s each on 60 vCPUs (Intel Xeon).", "r²SCAN+rVV10 single point of a slab in our DFT code, 4 runs (72 to 108 atoms): 110 to 173 s each on 16 vCPUs (AMD EPYC)."]}